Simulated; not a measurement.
{"formula": "LiAc4PtO8", "space_group": "Cmmm", "property": "orbital make-up of the electronic states", "method": {"name": "r²SCAN, with Löwdin's projections of the states", "program": "our DFT code", "known_error": "In our tests on 61 crystals, our DFT code and VASP agreed within 0.05 eV on a centre and 1 point on a share nine times in ten, but another choice of orbitals often changes a share by 10 to 60% of itself, and typically moves a centre by 0.1 eV, or by 0.3 for an early metal's d and 0.7 for a metal's p."}, "notes": ["Our DFT code projects the states on free atoms' orbitals, made orthogonal by Löwdin's method, and our own script averages over energy, so counts and shares are approximate.", "A shell's centre is the mean energy of the middle 80% of its filled states, over all its element's atoms, and its marks are the means around their 10% and 90% points. Its count includes its share of the bonds, so a formally empty shell has one too.", "What a shell has below the lowest energy that is counted, as in the 2s bands of N, O and F, is left out, so its count can be short.", "Energies are from the valence-band top, and states are counted down to −12 eV. A shell may have gaps between its marks, so its centre is a mean and needn't be a level. Weight in a distant band can pull a mark far out, and the centre too.", "The shares of the highest filled and the lowest empty state are means over any states that are degenerate with them. Those within 0.3 eV can differ, since a flatter band nearby can outweigh that state.", "The rest of the states lies in shells that aren't named, such as most elements' outer s, or in no orbital, as between the atoms. Most metals' empty p shells aren't projected on, so their neighbours' counts and shares take in part of that weight.", "The d shell of Ac is wide enough to take in part of the neighbours' states, so its weight in the filled states can be too high.", "The f shell of Ac is empty in the free atom, so its count is mixed in from other states, and its weight in the filled states depends much on the projection.", "These states are calculated without spin–orbit coupling, which would split Pt 5d.", "The remaining notes are on the crystal's structure and ground state.", "With spin–orbit coupling a gap in r²SCAN is usually too narrow, so it needn't be nearer the real one than the gap without.", "The magnetic orders were compared without spin–orbit coupling, which is strong on Pt, and can change which is lowest.", "r²SCAN can choose the wrong magnetic order, or give one to a crystal that really has none."], "caution": "The crystal's structure or ground state is in some doubt; see the notes after the results.", "values": {"filled_shells": {"Pt 5d": {"electrons_per_atom": 7.9, "centre_eV": -2.89, "lower_mark_eV": -5.4, "upper_mark_eV": -0.1}, "Ac 6d": {"electrons_per_atom": 1.1, "centre_eV": -2.14, "lower_mark_eV": -4.1, "upper_mark_eV": -1.0}, "Ac 5f": {"electrons_per_atom": 0.4, "centre_eV": -1.56, "lower_mark_eV": -4.3, "upper_mark_eV": -0.5}, "O 2p": {"electrons_per_atom": 4.7, "centre_eV": -1.87, "lower_mark_eV": -4.3, "upper_mark_eV": -0.5}}, "shares_within_0.3_eV_of_the_valence_band_top_percent": {"O 2p": 58, "Pt 5d": 34, "Ac 6d": 3, "Ac 5f": 3, "the rest": 3}, "shares_within_0.3_eV_of_the_conduction_band_bottom_percent": {"O 2p": 47, "Pt 5d": 44, "Ac 6d": 4, "Ac 5f": 1, "the rest": 3}, "shares_of_the_highest_filled_state_percent": {"O 2p": 58, "Pt 5d": 36, "Ac 5f": 3, "Ac 6d": 1, "the rest": 2}, "shares_of_the_lowest_empty_state_percent": {"Pt 5d": 47, "O 2p": 43, "Ac 6d": 5, "Ac 5f": 1, "the rest": 5}}, "structure": {"cell": {"a": 5.857, "b": 13.137, "c": 5.861}, "sites": [["Li", "2a", 0, 0, 0], ["Pt", "2c", 0.5, 0, 0.5], ["Ac", "4i", 0, 0.3524, 0], ["Ac", "4j", 0, 0.1488, 0.5], ["O", "8m", 0.25, 0.25, 0.2482], ["O", "8o", 0.2578, 0, 0.2583]], "relaxed_in": "r²SCAN", "starting_structure": "a guess, made by putting other elements into another crystal's structure, and relaxing or resizing it with learned potentials"}, "ground_state": {"method": "r²SCAN", "program": "our DFT code", "energy_above_hull_meV_per_atom": 0, "magnetic_order": "antiferromagnetic"}, "notes_on_the_results": {"notes": ["The remaining notes are on the crystal's structure and ground state.", "The ground state's band edges weren't searched for again with spin–orbit coupling, so its gap with that may be too wide.", "Without a U, the gap in r²SCAN of a compound with moments on an open d shell can be several times too narrow."]}, "run_times": {"this_property": ["Our DFT code, r²SCAN single point with density of states (28 atoms, 80 k-points, 441-point k-mesh for the density of states, spin-polarised): 3.4 min on 16 vCPUs (AMD EPYC)."]}}